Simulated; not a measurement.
{"reaction": "MoOCl4 + H → MoOCl3 + HCl", "what": "Abstraction in the gas: H takes Cl from Mo.", "about": "One reaction of two uncharged molecules in the gas. The first is a precursor for atomic layer or chemical vapour deposition, a fragment of one or the product of its earlier exchanges, and the other a co-reactant, etchant, by-product or radical that it may meet. Such reactions run where doses overlap, and are only analogues of those on a surface. The reaction was listed by rule, so the same pair may react faster in another way, and its molecules may never have been made. Each is taken as a monomer, though some, such as BH3 and many of Al's, dimerise. Formulas show which atoms are joined, and no multiple bonds.", "method": {"program": "PySCF 2.15.1, in Gaussian basis sets with density fitting. Elements beyond Kr have scalar-relativistic core potentials, and lighter ones no relativity.", "search": "The learned potential OrbMol-v2 searched each molecule's shapes, conformers and spins. It sought the path from random guesses with the bonds half made, and by drawing the free molecules together, and followed each saddle down on both sides. Isomers of one complex are taken to interconvert freely.", "structures": "The lowest few forms of each molecule and the lowest path's saddles were relaxed in ωB97X-D3(BJ), in def2-TZVP with def2-SVP on C and H. So were that path's intermediates, and the reactants' complex and the deepest one where the potential binds them by over 34 kJ/mol, in one whole spin. That functional also gave the harmonic vibrations (by finite differences), the dipoles, the Mayer bond orders and the Hirshfeld charges, whose free atoms are spherical, spin-restricted Hartree–Fock ones.", "energies": "Single points on those structures in def2-TZVPD, with no counterpoise correction. ωB97M-V is the main method, and each molecule has the spin that is lowest in it. Open shells are unrestricted, and so is a singlet saddle, pair's complex or molecule with a partly filled d shell, where ωB97X-D3(BJ) finds that lower. Those states were tested for stability only in that functional, from which the others start. The d⁰ molecules of Cr, Ru and Os were tested too, unless a doubt says otherwise, but are taken as open shells only where all four functionals prefer that by 8 kJ/mol or more, since exact exchange favours it. Other singlet molecules are restricted and untested. r²SCAN has no exact exchange, and usually puts barriers too low. Spin–orbit coupling is left out, but for the levels of free O, OH and halogen atoms, which are from separate first-order PBE0 runs in our DFT code.", "CCSD(T)": "On restricted Hartree–Fock orbitals with a frozen core, in def2-TZVPP, plus MP2's change on going to def2-QZVPP. It isn't extrapolated to a complete basis. Transition metals' outer s and p shells, and the d shells of Ga to Br and In to I, are correlated in these valence bases with no counterpoise correction, which overbinds their saddles and complexes (by up to 26 kJ/mol, or 39%, in a few tests in MP2).", "thermal_terms": "Ideal gases at 1 bar, of rigid rotors with unscaled harmonic vibrations, each in one conformer. The entropy of modes under about 100 cm⁻¹ is damped by Grimme's formula. All the methods share these terms.", "rates": "Transition-state theory from the free reactants over each saddle, with Eckart's tunnelling. That is in series with their meeting, as hard spheres 5 Å across, and with the products' parting, by detailed balance with such a meeting (or for a single product, with its falling apart at kT/h). They're forward rates, in the limit of high pressure, with any complex in a steady state. An error of 10 kJ/mol changes one eightfold at 300 °C. The shared entropies' error can be tenfold too, and isn't in the spread."}, "known_errors": ["Against measurements on small molecules, ωB97M-V missed three of our five marks. Its reaction enthalpies are off by 7 kJ/mol on average (8%) in 27 cases with no transition metal, which passed, and by 20 (24%) in 14 with one, which missed. Its 16 rates of abstraction are off threefold on average, which passed. Its 12 other rates are off twentyfold, and their changes between like cases by 106%, which missed. The worst are its only two of transition metals: Ti(NMe2)4 with NH3 is ten million times too slow, for no known reason, and Fe(CO)4 with H2, which changes spin, 20,000 times too fast. Its 20 activation energies are off by 7 kJ/mol (42%), which missed. In that order CCSD(T), which lacks that Ti case, is off by 6%, 16%, elevenfold, eightfold and 21%. Four more cases have no calculated rate. Nearly all the rates are of silanes and germanes, and none is of Mo, W, Ru, Rh or Ir, nor of an exchange between centres, a silylation, an addition to an oxo or a transfer of O.", "In 47 random cases with a rate, most of them small, a separate search from other random starts gave one over ten times higher in 1 (2%), by 300,000 times, and over ten times lower in 2.", "DFT refines only the potential's lowest saddle for a stage, unless that fails. "], "molecules": {"MoOCl4": {"spin": "singlet", "reacting_bonds": ["Mo–Cl 2.27 Å, order 1.09"], "charges_e": ["Mo +0.82"], "dipole_D": 0.01, "symmetry_number": 4}, "H": {"spin": "doublet", "dipole_D": 0.0, "symmetry_number": 1}, "MoOCl3": {"spin": "doublet", "charges_e": ["Mo +0.76"], "dipole_D": 0.93, "symmetry_number": 1}, "HCl": {"spin": "singlet", "reacting_bonds": ["H–Cl 1.28 Å, order 0.99"], "dipole_D": 1.26, "symmetry_number": 1}}, "reaction_enthalpy_at_298_K_kJ_mol": {"ωB97M-V": -252.5, "PW6B95-D3(BJ)": -229.1, "PBE0-D3(BJ)": -221.4, "r²SCAN-D4": -194.6, "CCSD(T)": -234.7, "range": "57.9 kJ/mol, 26% of their mean size", "signs": "agree"}, "of_which_zero_point_kJ_mol": 12.5, "reaction_entropy_at_298_K_J_mol_K": 68.2, "ωB97M-V_reaction_free_energy_at_1_bar_kJ_mol": {"100 °C": -277.7, "200 °C": -283.8, "300 °C": -289.6, "400 °C": -295.1}, "paths": [{"whole_spin": "doublet", "tries": 240, "path": "The lowest that one search found. A lower one may exist.", "another_search": "Those tries were in two searches, and the other's path is 1.4 powers of ten slower at 300 °C in ωB97M-V.", "stages": [{"saddle_between": "the reactants' complex and the products' complex, by descents in DFT", "imaginary_mode_cm-1": "446i", "enthalpy_over_the_free_reactants_at_298_K_kJ_mol": {"ωB97M-V": 3.8, "PW6B95-D3(BJ)": -6.2, "PBE0-D3(BJ)": -8.0, "r²SCAN-D4": -16.6, "CCSD(T)": 1.6, "range": "20.4 kJ/mol, of values near zero", "signs": "differ"}, "of_which_zero_point_kJ_mol": 2.4, "entropy_at_298_K_J_mol_K": -78.9, "parting": ["Mo–Cl 2.27 Å, order 1.07"], "forming": ["H–Cl 2.54 Å, order 0.03"], "charge_on_the_first_reactants_atoms_e": -0.03, "spin_on_them": 0.17, "structure_Å": "Mo 0.00 0.00 0.00; Cl 0.65 1.87 1.11; Cl 1.05 -1.18 1.64; Cl 0.45 -1.79 -1.33; Cl 0.04 1.24 -1.89; O -1.58 -0.15 0.35; H 0.51 3.50 -0.83"}]}], "rates": {"°C": [100, 200, 300, 400], "log10_rate_constant_cm3_per_molecule_and_s": {"ωB97M-V": [-11.0, -10.8, -10.6, -10.4], "PW6B95-D3(BJ)": [-9.7, -9.7, -9.7, -9.7], "PBE0-D3(BJ)": [-9.5, -9.5, -9.6, -9.5], "r²SCAN-D4": [-8.8, -8.9, -9.0, -9.0], "CCSD(T)": [-10.7, -10.5, -10.4, -10.2], "range": [2.2, 1.9, 1.6, 1.4]}, "ωB97M-V_log10_chance_per_collision": [-2.4, -2.2, -2.0, -1.9], "ωB97M-V_limited_at_300_°C_by": "a saddle", "ωB97M-V_tunnelling_factor_at_the_highest_saddle": [1.1, 1.1, 1.0, 1.0]}, "run_times": ["search over shapes, conformers and spins, with the learned potential OrbMol-v2, 3 runs (2 to 6 atoms): 10 to 31 s each on 4 vCPUs (AMD EPYC).", "ωB97X-D3(BJ) relaxations and vibrations, and single points in four functionals, in PySCF (6 atoms): 326 s on 8 vCPUs (AMD EPYC).", "ωB97X-D3(BJ) relaxations and vibrations, and single points in four functionals, in PySCF, 2 runs (1 to 2 atoms): 3 to 8 s each on 4 vCPUs (AMD EPYC).", "ωB97X-D3(BJ) relaxations and vibrations, and single points in four functionals, in PySCF (5 atoms): 859 s on 16 vCPUs (AMD EPYC).", "search for a reaction's path, with the learned potential OrbMol-v2, 2 runs (7 atoms): 167 to 356 s each on 16 vCPUs (AMD EPYC).", "ωB97X-D3(BJ) saddle search and vibrations, and single points in four functionals, in PySCF, 2 runs (7 atoms): 1,321 to 1,753 s each on 8 vCPUs (AMD EPYC, Intel Xeon).", "CCSD(T) in a triple-zeta basis, and MP2 in that and a quadruple-zeta one, in PySCF, 3 runs (5 to 7 atoms): 1,049 to 4,964 s each on 16 vCPUs (AMD EPYC, Intel Xeon).", "CCSD(T) in a triple-zeta basis, and MP2 in that and a quadruple-zeta one, in PySCF (6 atoms): 504 s on 8 vCPUs (AMD EPYC).", "CCSD(T) in a triple-zeta basis, and MP2 in that and a quadruple-zeta one, in PySCF, 2 runs (1 to 2 atoms): 2 to 4 s each on 4 vCPUs (AMD EPYC)."]}